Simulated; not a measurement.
{"material": "amorphous Al₇₀Si₂₄Ti₆ oxide", "family": "silicate, aluminate and oxynitride glasses", "design": {"Al": 70, "Mg": 0, "Sr": 0, "La": 0, "Y": 0, "Sc": 0, "Ta": 0, "Ti": 6, "nitrogen": 0}, "nominal_atomic_percent": {"Al": 26.41, "Si": 9.06, "Ti": 2.26, "O": 62.26}, "method": "One small cell of this glass, which a learned potential quenched from the melt. r²SCAN in the DFT code relaxed the atoms without spin, in a cell whose volume the potential had set, and HSE06 was run on the result. A gap lies between a cell's highest filled and lowest empty levels at Γ, so tail and defect states count. The formation energy is from the elements' crystals and O₂ and N₂ molecules, with no correction. The quench is many orders of magnitude faster than any real melt's, and the glass has no hydrogen or pores, so a deposited film may be denser or lighter. This composition may crystallise or unmix when it is really melted.", "check_against_measurements": "None of these values has been checked against measurements.", "atoms_in_the_cell": {"Al": 20, "O": 48, "Si": 7, "Ti": 2}, "shows_crystalline_order": false, "formation_energy_ev_per_atom": -3.064, "r2scan_gap_ev": 2.976, "hse06_gap_ev": 4.374, "relaxation": {"converged": true, "steps": 5, "energy_change_ev": -0.064, "largest_force_left_ev_per_angstrom": 0.047}, "structure_from_the_learned_potential": {"cubic_cell_side_angstrom": 9.861, "positions_angstrom": {"Al": [[9.303, 6.472, 1.356], [6.523, 3.406, 4.375], [3.757, 7.561, 4.484], [4.252, 6.38, 0.228], [6.167, 4.924, 1.72], [7.134, 8.404, 7.593], [1.774, 7.17, 9.065], [9.019, 3.941, 2.496], [3.743, 4.874, 3.075], [8.616, 1.224, 2.547], [2.292, 1.854, 8.318], [1.487, 3.097, 3.372], [8.476, 8.23, 3.134], [0.957, 6.074, 4.107], [5.182, 2.332, 7.254], [6.063, 1.655, 0.455], [0.242, 2.343, 6.105], [4.46, 9.452, 9.288], [0.247, 9.776, 8.325], [7.581, 9.067, 0.233]], "O": [[1.474, 2.018, 4.841], [8.533, 1.728, 5.696], [5.469, 2.373, 5.454], [0.371, 4.456, 3.752], [2.723, 6.242, 3.783], [4.837, 0.425, 1.132], [0.538, 6.665, 5.735], [0.831, 7.707, 0.661], [1.905, 3.165, 9.366], [0.076, 4.008, 6.575], [5.866, 5.772, 9.66], [0.429, 6.129, 8.409], [2.637, 5.631, 9.801], [2.446, 9.479, 1.853], [3.756, 1.306, 3.421], [7.437, 6.822, 6.823], [0.592, 0.372, 0.08], [1.253, 8.405, 7.714], [9.705, 9.545, 2.414], [7.43, 7.322, 4.196], [3.079, 3.776, 4.35], [3.094, 0.454, 8.799], [9.813, 6.993, 3.015], [4.436, 8.626, 3.285], [7.903, 0.036, 3.811], [7.094, 4.85, 5.215], [6.279, 3.442, 0.485], [2.446, 8.424, 5.348], [5.425, 4.091, 3.144], [7.735, 2.773, 3.181], [0.147, 2.393, 2.324], [7.995, 4.611, 8.532], [3.407, 2.273, 6.95], [8.036, 7.833, 1.366], [0.767, 1.373, 7.488], [0.322, 4.892, 1.047], [5.65, 1.321, 8.635], [6.983, 9.522, 6.3], [5.516, 3.929, 7.792], [8.519, 9.024, 8.564], [6.119, 8.645, 9.08], [7.913, 5.228, 1.875], [5.102, 6.772, 5.329], [3.566, 7.822, 9.377], [9.621, 9.184, 5.739], [2.524, 3.926, 1.998], [4.617, 5.922, 1.869], [7.531, 0.815, 1.047]], "Si": [[1.046, 8.187, 6.079], [6.469, 4.427, 8.948], [0.972, 9.264, 1.283], [6.702, 6.438, 5.308], [8.202, 0.192, 5.419], [1.797, 4.336, 0.559], [3.889, 0.008, 2.466]], "Ti": [[3.47, 2.187, 5.024], [9.152, 5.432, 7.282]]}}, "structure_relaxed_by_dft": {"cubic_cell_side_angstrom": 9.861, "positions_angstrom": {"Al": [[9.308, 6.464, 1.37], [6.515, 3.414, 4.374], [3.759, 7.559, 4.481], [4.262, 6.383, 0.226], [6.169, 4.931, 1.709], [7.145, 8.402, 7.583], [1.782, 7.158, 9.068], [9.014, 3.936, 2.507], [3.753, 4.876, 3.064], [8.617, 1.221, 2.556], [2.29, 1.856, 8.315], [1.482, 3.088, 3.368], [8.476, 8.226, 3.144], [0.961, 6.068, 4.112], [5.164, 2.362, 7.25], [6.06, 1.668, 0.44], [0.247, 2.339, 6.11], [4.453, 9.475, 9.276], [0.266, 9.76, 8.327], [7.591, 9.069, 0.227]], "O": [[1.47, 2.016, 4.843], [8.54, 1.725, 5.693], [5.447, 2.401, 5.453], [0.375, 4.448, 3.763], [2.729, 6.233, 3.779], [4.831, 0.44, 1.131], [0.513, 6.651, 5.744], [0.834, 7.707, 0.656], [1.909, 3.159, 9.38], [0.116, 3.999, 6.611], [5.884, 5.779, 9.661], [0.435, 6.109, 8.427], [2.649, 5.626, 9.799], [2.442, 9.49, 1.852], [3.732, 1.32, 3.416], [7.417, 6.815, 6.835], [0.588, 0.375, 0.081], [1.263, 8.382, 7.711], [9.709, 9.543, 2.424], [7.453, 7.318, 4.216], [3.08, 3.786, 4.362], [3.064, 0.443, 8.801], [9.822, 6.996, 3.017], [4.44, 8.633, 3.278], [7.891, 0.039, 3.815], [7.094, 4.854, 5.2], [6.263, 3.452, 0.478], [2.436, 8.415, 5.339], [5.421, 4.093, 3.136], [7.728, 2.771, 3.178], [0.143, 2.396, 2.326], [8.001, 4.599, 8.525], [3.397, 2.262, 6.932], [8.038, 7.829, 1.363], [0.768, 1.367, 7.493], [0.335, 4.89, 1.058], [5.605, 1.335, 8.636], [6.973, 9.528, 6.299], [5.506, 3.957, 7.781], [8.531, 9.01, 8.557], [6.122, 8.667, 9.069], [7.918, 5.224, 1.896], [5.105, 6.769, 5.318], [3.581, 7.825, 9.368], [9.616, 9.174, 5.756], [2.532, 3.92, 2.0], [4.624, 5.928, 1.865], [7.527, 0.821, 1.033]], "Si": [[1.036, 8.17, 6.078], [6.467, 4.443, 8.929], [0.968, 9.265, 1.28], [6.707, 6.438, 5.321], [8.203, 0.184, 5.418], [1.802, 4.337, 0.56], [3.885, 0.017, 2.464]], "Ti": [[3.469, 2.202, 5.016], [9.172, 5.404, 7.285]]}}, "run_times": ["a learned potential's quench at 7 K/ps in LAMMPS, 4 melts to a run, 4 runs (400 to 403 atoms): 4,121 to 5,022 s each on 4 vCPUs (AMD EPYC).", "a learned potential's quench of 6 small cells in LAMMPS (82 atoms): 229 s on 4 vCPUs (AMD EPYC).", "r²SCAN relaxation, 6 runs (77 to 82 atoms): 17 to 44 s each on 16 vCPUs (AMD EPYC, Intel Xeon).", "r²SCAN single point, 6 runs (77 to 82 atoms): 5 to 7 s each on 16 vCPUs (AMD EPYC).", "HSE06 single point, 6 runs (77 to 82 atoms): 12 to 38 s each on 16 vCPUs (AMD EPYC, Intel Xeon)."]}